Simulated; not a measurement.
{"material": "P2₁/c MoO₂(100) on Pbam PbZrO₃(011)", "family": "metals on semiconductors and insulators", "design": {"substrate": "PbZrO3", "film": "MoO2", "fit": 1}, "method": "One abrupt interface between two stoichiometric slabs in vacuum, at 0 K, with the film strained to the substrate. Indices are on the axes of each space group's standard setting. Each crystal was relaxed beforehand in r²SCAN+rVV10 in VASP. The learned potential PET-MAD ranked its faces and endings, and with D3 chose the arrangement, and but for magnetic metals and some other magnets set the film's thinning and inner displacements and each slab's far face, which DFT holds as they are. r²SCAN+rVV10 in our DFT code (PAW, 480 eV, dipole correction) relaxed up to 6 Å on each side of the interface, and the same atoms of each slab alone, for up to three pairs of endings. The values are those of the pair with the highest work of separation less the cost of its two cuts, which is the potential's less what the bare slabs gain in DFT. Band edges are those of the unstrained bulk crystals in HSE06, plus any spin–orbit shift from r²SCAN in VASP, lined up by the atoms' potentials in each slab's middle, and followed to the interface along any field there.", "check_against_measurements": {"summary": "The barriers were compared with published measurements on 249 pairs, whatever face was measured and with a pair's two barriers related by its measured gap, and were 0.45 eV off for electrons and 0.53 for holes (root mean square), with the largest misses on wide gaps. Their differences between two substrates under one metal beat predicting none, though for electrons only narrowly without the gaps of over 5 eV, but those between two metals on one substrate didn't: they were 0.44 eV off against 0.38, though 70% of those measured at 0.2 eV or more had the right sign. The works were compared with those of 62 pairs, mostly from liquid drops on ceramics or glass and then raised by 28% (the median by which the solid metals' calculated surface energies exceed their liquids' measured surface tensions), and were 0.76 J/m² too high on average, most of all on nitrides, SiC and diamond, and their differences were worse than predicting none (1.04 against 0.54 J/m²). The dipole is unchecked. Where two metals' barriers were calculated to differ by 0.65 eV or more, the measured difference was typically a third of that, so a ranking of metals is the calculation's, and may not hold in real contacts. The 25 electron barriers that were calculated at 0.6 eV or less, with 1.5 eV or more for holes, were 0.5 eV too low on average. About a fifth of the library was added after this comparison: most of its magnets, ordered alloys and semimetals, every crystal of over 24 atoms, and those with Pr, Nd or a noble gas. Eleven electron barriers with those metals, seven of them Cr's, were then 0.77 eV off, or 0.43 without Cr on BN, which was 2.2 eV too low. Three more were stopped unfinished.", "properties": {"electron barrier": {"bar": "missed, with an error in a change of substrate of 0.63 eV, against a bar of 0.40 and 1.31 for predicting no change", "least_change_taken_as_resolved": "0.65 eV"}, "hole barrier": {"bar": "missed, with an error in a change of substrate of 0.80 eV, against a bar of 0.40 and 1.71 for predicting no change", "least_change_taken_as_resolved": "0.8 eV"}}, "failed": {"a barrier's change between two metals on one substrate": "an error of 0.44 eV, against a bar of 0.40 and 0.38 for predicting no change", "work of separation": "an error in a change of 1.04 J/m², against a bar of 0.45 and 0.54 for predicting no change"}}, "known_limit": "Against measurements of liquid metals on crystals with a gap, this method's works of separation did worse than predicting no change. They are those of ideal, clean faces, and can be many times the measured ones, above all on diamond, SiC and nitrides.", "warnings": ["MoO₂ is taken to have no magnetic order, and so has no spin here, whether or not r²SCAN would give it a moment.", "Only those faces of PbZrO₃ that have small cells were tried, so it may have one of lower energy.", "Nothing tests how far the two crystals would react in time, or whether this interface could be grown. Other faces, endings or oxygen contents can give very different values."], "caution": "Some of these results are doubtful; see the notes after them.", "substrate": {"formula": "PbZrO3", "space_group": "Pbam", "lattice_lengths_A": [5.88, 11.804, 8.193], "face": "(011)", "cells_in_the_ending": 1, "outer_planes_before_relaxing": "O, O at 0.4 Å, Pb₂Zr₂O at 1.1 Å, O at 1.4 Å (the cut goes through a plane of O₂, and leaves it partly filled, with O)", "on_the_relaxed_bare_face": "each element's outermost atom lies at a depth of 0.0 Å for O, 0.8 Å for Pb and 1.5 Å for Zr", "hse06_gap_eV": 3.53, "r2scan_rvv10_gap_without_spin_orbit_coupling_eV": 3.12, "spin_orbit_coupling_included": true, "bare_ionisation_energy_eV": 6.68, "bare_electron_affinity_eV": 3.15}, "film": {"formula": "MoO2", "space_group": "P2_1/c", "lattice_lengths_A": [5.534, 4.865, 5.636], "face": "(100)", "cells_in_the_ending": 1, "outer_planes_before_relaxing": "O₂, Mo₂ at 0.8 Å, O₂ at 1.3 Å, O₂ at 2.4 Å", "on_the_relaxed_bare_face": "each element's outermost atom lies at a depth of 0.0 Å for O and 0.7 Å for Mo", "note": "The lattice lengths are the unstrained crystal's, and the bare levels the strained film's.", "bare_work_function_eV": 4.37}, "fit": "3 cells of MoO₂(100) on 1 of PbZrO₃(011), with [001] along [100], in 84.5 Å² and 228 atoms; the film is strained by +4.3% and −1.6% in the plane and −0.9% along its normal", "values": {"electron_barrier_eV": 1.23, "hole_barrier_eV": 2.3, "work_of_separation_J_per_m2": 1.19, "shortest_distance_across_A": 1.97, "interface_dipole_eV": -0.01}, "standard_errors": {}, "definitions": {"electron_barrier_eV": "The substrate's conduction edge less the Fermi level.", "hole_barrier_eV": "The Fermi level less the substrate's valence edge.", "work_of_separation_J_per_m2": "The energy to part the interface into two relaxed slabs, with the film still strained.", "shortest_distance_across_A": "The shortest distance between an atom of the substrate and one of the film.", "interface_dipole_eV": "How far joining raises the film's levels against the substrate's, from where a common vacuum level puts them."}, "search": ["the learned potential PET-MAD, with D3's dispersion, relaxed 32 placings, and has a work of separation of 1.25 J/m² for this one", "PbZrO₃ ends, before relaxing and in one cell of its face, in O, O at 0.4 Å, Pb₂Zr₂O at 1.1 Å, O at 1.4 Å (the cut goes through a plane of O₂, and leaves it partly filled, with O)", "MoO₂ ends, before relaxing and in one cell of its face, in O₂, Mo₂ at 0.8 Å, O₂ at 1.3 Å, O₂ at 2.4 Å"], "other_endings": [], "bonding": "shortest distance across 1.97 Å (Mo–O, the film's atom first); contacts within 1.17 times their covalent radii and 0.7 Å of both atoms' shortest: Mo–O 3.6 per nm² at 1.97–2.16 Å, O–Zr 2.4 per nm² at 2.11–2.32 Å, O–Pb 1.2 per nm² at 2.35 Å", "structure": {"cell_A": [[5.88, 0.0, 0.0], [0.0, 14.369, 0.0], [0.0, 0.0, 48.0]], "symbols": "O O O Pb Zr Zr Pb O O O O O O Pb Zr Zr Pb O O O O O O Pb Zr Zr Pb O O O O O O Pb Zr Zr Pb O O O O O O Pb Zr Zr Pb O O O O O O Pb Zr Zr Pb O O O O O O Pb Zr Zr Pb O O O O O O Pb Zr Zr Pb O O O O O O Pb Zr Zr Pb O O O O O O Pb Zr Zr Pb O O O O O O Pb Zr Zr Pb O O O O O O Pb Zr Zr Pb O O O O O Mo Mo O O O O Mo Mo O O O O Mo Mo O O O O Mo Mo O O O O Mo Mo O O O O Mo Mo O O O O Mo Mo O O O O Mo Mo O O O O Mo Mo O O O O Mo Mo O O O O Mo Mo O O O O Mo Mo O O O O Mo Mo O O O O Mo Mo O O O O Mo Mo O O O O Mo Mo O O O O Mo Mo O O O O Mo Mo O O", "substrate_atoms": 120, "positions_from_the_learned_potential_A": [[1.96, 10.78, 6.73], [0.89, 3.33, 7.04], [4.57, 1.22, 8.15], [2.0, 8.69, 7.47], [1.45, 4.72, 8.3], [1.52, 11.81, 8.3], [0.79, 1.23, 7.48], [4.01, 8.55, 8.38], [3.12, 5.75, 8.35], [0.09, 5.98, 8.88], [2.85, 13.03, 9.05], [5.7, 12.73, 8.73], [1.38, 10.15, 9.43], [4.3, 3.12, 9.66], [4.31, 6.91, 9.57], [4.43, 14.15, 9.59], [4.56, 10.31, 9.84], [1.88, 3.51, 9.84], [0.41, 0.81, 10.24], [3.37, 1.28, 10.68], [2.67, 7.77, 10.78], [5.53, 8.26, 10.8], [4.08, 5.46, 11.2], [1.14, 13.05, 11.46], [1.47, 9.3, 11.39], [1.48, 2.12, 11.36], [1.73, 5.79, 11.51], [4.64, 13.19, 11.55], [0.06, 10.75, 11.99], [3.02, 10.55, 12.01], [5.81, 3.18, 12.23], [2.87, 3.15, 12.63], [1.62, 0.63, 12.84], [4.65, 8.09, 13.03], [4.36, 11.72, 13.05], [4.46, 4.53, 13.05], [4.13, 0.97, 13.07], [1.18, 8.43, 13.26], [2.76, 5.79, 13.6], [5.7, 6.01, 13.76], [0.18, 12.67, 14.03], [3.12, 12.9, 14.19], [4.7, 10.26, 14.53], [1.75, 3.35, 14.72], [1.42, 14.15, 14.74], [1.52, 6.97, 14.74], [1.23, 10.59, 14.76], [4.26, 3.68, 14.95], [2.94, 1.21, 15.26], [0.0, 1.1, 15.43], [2.94, 8.07, 15.73], [0.0, 7.95, 15.9], [1.32, 5.48, 16.2], [4.17, 12.94, 16.39], [4.46, 2.2, 16.41], [4.36, 9.38, 16.42], [4.69, 5.82, 16.43], [1.76, 13.28, 16.63], [0.18, 10.64, 16.97], [3.12, 10.86, 17.12], [2.76, 3.15, 17.4], [5.7, 3.38, 17.55], [4.12, 0.73, 17.89], [1.19, 8.2, 18.09], [1.52, 4.63, 18.1], [1.42, 11.82, 18.11], [1.71, 1.07, 18.13], [4.56, 8.53, 18.32], [0.0, 6.06, 18.62], [2.94, 5.94, 18.79], [0.0, 12.92, 19.09], [2.94, 12.8, 19.26], [1.62, 10.33, 19.57], [4.65, 3.42, 19.76], [4.36, 7.05, 19.78], [4.46, 14.23, 19.78], [4.13, 10.66, 19.8], [1.18, 3.76, 19.99], [2.76, 1.12, 20.33], [5.7, 1.34, 20.49], [0.18, 8.0, 20.76], [3.12, 8.23, 20.92], [4.7, 5.58, 21.26], [1.75, 13.05, 21.45], [1.42, 9.48, 21.47], [1.52, 2.3, 21.47], [1.23, 5.92, 21.49], [4.33, 13.39, 21.69], [2.96, 10.93, 21.92], [5.85, 10.76, 22.12], [2.94, 3.4, 22.48], [5.83, 3.28, 22.54], [1.22, 0.79, 22.94], [4.18, 8.28, 23.01], [4.4, 11.85, 23.12], [4.4, 4.7, 23.11], [4.65, 1.2, 22.97], [1.82, 8.59, 23.34], [0.22, 5.96, 23.71], [3.23, 6.26, 23.81], [2.81, 12.9, 24.06], [0.03, 12.8, 24.3], [4.04, 10.41, 24.63], [1.24, 3.7, 25.08], [1.4, 14.33, 24.81], [1.39, 7.23, 24.83], [1.48, 11.17, 25.38], [4.49, 3.8, 25.13], [5.81, 1.24, 25.56], [2.98, 1.21, 25.1], [5.74, 8.19, 25.71], [2.78, 8.25, 26.55], [1.83, 5.68, 26.01], [4.4, 13.29, 26.31], [4.04, 2.19, 26.33], [4.42, 9.49, 26.33], [4.03, 5.99, 26.23], [2.07, 13.04, 26.68], [5.38, 11.33, 26.88], [2.45, 3.11, 27.13], [2.22, 2.56, 41.27], [5.16, 2.72, 41.26], [0.6, 1.62, 40.54], [3.54, 3.66, 40.54], [2.01, 4.94, 40.06], [4.94, 5.13, 40.06], [3.96, 2.74, 38.93], [1.02, 2.54, 38.94], [5.33, 6.15, 38.38], [2.38, 3.92, 38.38], [3.63, 5.23, 37.63], [0.69, 4.84, 37.63], [5.25, 2.42, 36.61], [2.31, 2.86, 36.61], [3.54, 1.49, 35.82], [0.6, 3.8, 35.82], [4.89, 4.89, 35.27], [1.94, 5.18, 35.27], [1.04, 2.78, 34.19], [3.99, 2.5, 34.2], [2.38, 6.19, 33.64], [5.32, 3.88, 33.64], [0.66, 5.27, 32.91], [3.59, 4.81, 32.9], [2.3, 2.43, 31.85], [5.22, 2.86, 31.87], [0.59, 1.51, 31.16], [3.49, 3.78, 31.12], [1.92, 4.91, 30.61], [4.87, 5.2, 30.66], [3.94, 2.83, 29.44], [0.98, 2.58, 29.52], [5.35, 6.09, 29.05], [2.33, 3.95, 28.91], [3.64, 5.23, 28.42], [0.61, 4.87, 28.29], [2.22, 7.35, 41.27], [5.16, 7.51, 41.26], [0.6, 6.41, 40.54], [3.54, 8.45, 40.54], [2.01, 9.73, 40.06], [4.94, 9.92, 40.06], [3.96, 7.53, 38.93], [1.02, 7.33, 38.94], [5.33, 10.94, 38.38], [2.38, 8.71, 38.38], [3.63, 10.02, 37.63], [0.69, 9.63, 37.63], [5.25, 7.21, 36.61], [2.31, 7.65, 36.61], [3.54, 6.28, 35.82], [0.6, 8.59, 35.82], [4.89, 9.68, 35.27], [1.94, 9.97, 35.27], [1.04, 7.57, 34.19], [3.99, 7.29, 34.2], [2.38, 10.98, 33.64], [5.32, 8.67, 33.64], [0.67, 10.06, 32.85], [3.6, 9.61, 32.85], [2.35, 7.25, 31.82], [5.25, 7.7, 31.83], [0.63, 6.32, 31.15], [3.54, 8.61, 31.01], [1.94, 9.7, 30.46], [4.87, 10.03, 30.53], [4.01, 7.64, 29.33], [1.06, 7.26, 29.42], [5.35, 10.94, 28.88], [2.33, 8.71, 28.82], [3.64, 10.05, 28.21], [0.66, 9.6, 28.25], [2.22, 12.14, 41.27], [5.16, 12.3, 41.26], [0.6, 11.2, 40.54], [3.54, 13.24, 40.54], [2.01, 0.15, 40.06], [4.94, 0.34, 40.06], [3.96, 12.32, 38.93], [1.02, 12.12, 38.94], [5.33, 1.36, 38.38], [2.38, 13.5, 38.38], [3.63, 0.44, 37.63], [0.69, 0.05, 37.63], [5.25, 12.0, 36.61], [2.31, 12.44, 36.61], [3.54, 11.07, 35.82], [0.6, 13.38, 35.82], [4.89, 0.1, 35.27], [1.94, 0.39, 35.27], [1.04, 12.36, 34.19], [3.99, 12.08, 34.2], [2.38, 1.4, 33.64], [5.32, 13.46, 33.64], [0.67, 0.45, 32.89], [3.59, 0.01, 32.84], [2.33, 12.02, 31.79], [5.25, 12.48, 31.79], [0.6, 11.12, 31.07], [3.49, 13.38, 30.97], [1.93, 0.14, 30.46], [4.82, 0.42, 30.54], [3.96, 12.46, 29.25], [1.03, 12.15, 29.35], [5.38, 1.4, 28.99], [2.27, 13.58, 28.77], [3.72, 0.62, 28.01], [0.67, 0.26, 28.21]], "relaxed_positions_A": [[1.96, 10.78, 6.73], [0.89, 3.33, 7.04], [4.57, 1.22, 8.15], [2.0, 8.69, 7.47], [1.45, 4.72, 8.3], [1.52, 11.81, 8.3], [0.79, 1.23, 7.48], [4.01, 8.55, 8.38], [3.12, 5.75, 8.35], [0.09, 5.98, 8.88], [2.85, 13.03, 9.05], [5.7, 12.73, 8.73], [1.38, 10.15, 9.43], [4.3, 3.12, 9.66], [4.31, 6.91, 9.57], [4.43, 14.15, 9.59], [4.56, 10.31, 9.84], [1.88, 3.51, 9.84], [0.41, 0.81, 10.24], [3.37, 1.28, 10.68], [2.67, 7.77, 10.78], [5.53, 8.26, 10.8], [4.08, 5.46, 11.2], [1.14, 13.05, 11.46], [1.47, 9.3, 11.39], [1.48, 2.12, 11.36], [1.73, 5.79, 11.51], [4.64, 13.19, 11.55], [0.06, 10.75, 11.99], [3.02, 10.55, 12.01], [5.81, 3.18, 12.23], [2.87, 3.15, 12.63], [1.62, 0.63, 12.84], [4.65, 8.09, 13.03], [4.36, 11.72, 13.05], [4.46, 4.53, 13.05], [4.13, 0.97, 13.07], [1.18, 8.43, 13.26], [2.76, 5.79, 13.6], [5.7, 6.01, 13.76], [0.18, 12.67, 14.03], [3.12, 12.9, 14.19], [4.7, 10.26, 14.53], [1.75, 3.35, 14.72], [1.42, 14.15, 14.74], [1.52, 6.97, 14.74], [1.23, 10.59, 14.76], [4.26, 3.68, 14.95], [2.94, 1.21, 15.26], [0.0, 1.1, 15.43], [2.94, 8.07, 15.73], [0.0, 7.95, 15.9], [1.32, 5.48, 16.2], [4.17, 12.94, 16.39], [4.46, 2.2, 16.41], [4.36, 9.38, 16.42], [4.69, 5.82, 16.43], [1.76, 13.28, 16.63], [0.18, 10.64, 16.97], [3.12, 10.86, 17.12], [2.76, 3.15, 17.4], [5.7, 3.38, 17.55], [4.12, 0.73, 17.89], [1.19, 8.2, 18.09], [1.52, 4.63, 18.1], [1.42, 11.82, 18.11], [1.71, 1.07, 18.13], [4.56, 8.53, 18.32], [0.0, 6.06, 18.62], [2.94, 5.94, 18.79], [0.0, 12.92, 19.09], [2.94, 12.8, 19.26], [1.62, 10.33, 19.57], [4.65, 3.42, 19.76], [4.36, 7.05, 19.78], [4.46, 14.23, 19.78], [4.13, 10.66, 19.8], [1.18, 3.76, 19.99], [2.76, 1.12, 20.33], [5.7, 1.34, 20.49], [0.18, 8.0, 20.76], [3.12, 8.23, 20.92], [4.7, 5.58, 21.26], [1.75, 13.05, 21.45], [1.42, 9.48, 21.47], [1.52, 2.3, 21.47], [1.23, 5.92, 21.49], [4.33, 13.4, 21.69], [2.96, 10.93, 21.92], [5.84, 10.78, 22.09], [2.93, 3.4, 22.48], [5.82, 3.28, 22.52], [1.21, 0.79, 22.94], [4.2, 8.3, 23.02], [4.41, 11.86, 23.12], [4.41, 4.7, 23.12], [4.63, 1.2, 22.98], [1.83, 8.59, 23.32], [0.23, 5.94, 23.71], [3.24, 6.27, 23.81], [2.83, 12.94, 24.05], [0.05, 12.81, 24.29], [4.07, 10.44, 24.63], [1.23, 3.72, 25.07], [1.4, 14.34, 24.8], [1.42, 7.25, 24.83], [1.5, 11.18, 25.44], [4.46, 3.81, 25.15], [5.79, 1.23, 25.59], [2.94, 1.28, 25.04], [5.73, 8.18, 25.66], [2.8, 8.25, 26.36], [1.86, 5.68, 26.01], [4.44, 13.31, 26.33], [4.0, 2.17, 26.33], [4.44, 9.49, 26.33], [4.04, 6.0, 26.21], [2.1, 13.04, 26.7], [5.38, 11.34, 26.9], [2.39, 3.06, 27.13], [2.22, 2.54, 41.25], [5.16, 2.71, 41.25], [0.6, 1.6, 40.52], [3.53, 3.64, 40.52], [2.0, 4.93, 40.04], [4.94, 5.11, 40.04], [3.95, 2.73, 38.91], [1.02, 2.52, 38.92], [5.32, 6.13, 38.36], [2.38, 3.9, 38.36], [3.63, 5.22, 37.61], [0.69, 4.82, 37.61], [5.25, 2.4, 36.59], [2.31, 2.85, 36.59], [3.53, 1.47, 35.81], [0.6, 3.78, 35.8], [4.88, 4.88, 35.25], [1.93, 5.16, 35.25], [1.03, 2.77, 34.17], [3.98, 2.49, 34.18], [2.38, 6.18, 33.62], [5.32, 3.87, 33.62], [0.64, 5.27, 32.9], [3.58, 4.78, 32.89], [2.31, 2.41, 31.84], [5.23, 2.85, 31.85], [0.6, 1.5, 31.14], [3.51, 3.78, 31.09], [1.92, 4.88, 30.59], [4.86, 5.19, 30.63], [3.98, 2.8, 29.41], [1.02, 2.52, 29.52], [5.34, 6.08, 29.02], [2.34, 3.94, 28.9], [3.61, 5.22, 28.38], [0.58, 4.82, 28.29], [2.22, 7.33, 41.25], [5.16, 7.5, 41.25], [0.6, 6.39, 40.52], [3.53, 8.43, 40.52], [2.0, 9.72, 40.04], [4.94, 9.9, 40.04], [3.95, 7.52, 38.91], [1.02, 7.31, 38.92], [5.32, 10.92, 38.36], [2.38, 8.69, 38.36], [3.63, 10.01, 37.61], [0.69, 9.61, 37.61], [5.25, 7.19, 36.59], [2.31, 7.64, 36.59], [3.53, 6.26, 35.81], [0.6, 8.57, 35.8], [4.88, 9.67, 35.25], [1.93, 9.95, 35.25], [1.03, 7.56, 34.17], [3.98, 7.28, 34.18], [2.38, 10.97, 33.62], [5.32, 8.66, 33.62], [0.65, 10.06, 32.86], [3.58, 9.58, 32.85], [2.34, 7.21, 31.81], [5.25, 7.68, 31.82], [0.63, 6.29, 31.13], [3.54, 8.59, 31.03], [1.93, 9.68, 30.49], [4.87, 10.0, 30.54], [4.0, 7.6, 29.34], [1.06, 7.24, 29.41], [5.34, 10.93, 28.89], [2.32, 8.69, 28.88], [3.62, 10.0, 28.2], [0.63, 9.57, 28.24], [2.22, 12.12, 41.25], [5.16, 12.29, 41.25], [0.6, 11.18, 40.52], [3.53, 13.22, 40.52], [2.0, 0.14, 40.04], [4.94, 0.32, 40.04], [3.95, 12.31, 38.91], [1.02, 12.1, 38.92], [5.32, 1.34, 38.36], [2.38, 13.48, 38.36], [3.63, 0.43, 37.61], [0.69, 0.03, 37.61], [5.25, 11.98, 36.59], [2.31, 12.43, 36.59], [3.53, 11.05, 35.81], [0.6, 13.36, 35.8], [4.88, 0.09, 35.25], [1.93, 0.37, 35.25], [1.03, 12.35, 34.17], [3.98, 12.07, 34.18], [2.38, 1.39, 33.62], [5.32, 13.45, 33.62], [0.66, 0.46, 32.89], [3.58, -0.0, 32.84], [2.34, 11.99, 31.78], [5.25, 12.47, 31.79], [0.6, 11.1, 31.06], [3.51, 13.36, 30.98], [1.94, 0.12, 30.48], [4.84, 0.39, 30.55], [3.97, 12.42, 29.25], [1.03, 12.13, 29.35], [5.38, 1.38, 29.01], [2.27, 13.56, 28.79], [3.7, 0.61, 28.02], [0.64, 0.2, 28.21]], "largest_force_eV_per_A": 0.067}, "notes_on_the_results": {"warnings": ["PbZrO₃'s bare levels, and so the dipole, are those of its partly filled plane, and may be far from a real surface's. So may the line-up, where the crystals hardly bond."]}, "run_times": ["structure search with the learned potential PET-MAD and D3 (228 atoms): 753 s on 16 vCPUs (AMD EPYC).", "r²SCAN+rVV10 potentials and edges of a bulk crystal in our DFT code (40 atoms): 16 s on 16 vCPUs (Intel Xeon).", "HSE06 band edges of a bulk crystal in our DFT code (40 atoms): 50 s on 60 vCPUs (AMD EPYC).", "r²SCAN+rVV10 relaxation of a slab in our DFT code, 3 runs (108 to 228 atoms): 165 to 1,507 s each on 16 vCPUs (AMD EPYC).", "r²SCAN+rVV10 single point of a slab in our DFT code (228 atoms): 206 s on 60 vCPUs (AMD EPYC).", "r²SCAN+rVV10 single point of a slab in our DFT code, 2 runs (108 to 120 atoms): 68 to 99 s each on 16 vCPUs (AMD EPYC)."]}